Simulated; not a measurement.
{"formula": "Ca2RuF8", "space_group": "C2/m", "property": "magnetic ground state among collinear orders", "method": {"name": "r²SCAN", "program": "dft", "known_error": "On insulators without a U in our tests, it told rightly whether a magnet has a net moment or is an antiferromagnet in 124 of 135, missed measured ordered moments by 0.4 μB on average, and gave an order to 9 of 22 that really have none. Its competing phases and elements may have used one too. Put on one zero, their energies agreed within 0.13 meV per atom in nine of ten, but about one magnetic run in fifty ended in another state."}, "notes": ["The moments are spins alone, and a site's is that within a sphere whose radius is about 0.4 of its atom's shortest bond. That holds only a third to three quarters of a 4d or 5d ion's spin.", "A label such as F1 counts that element's sites, in the structure's order."], "caution": "Some of these results are doubtful; see the notes after them.", "structure": {"cell": {"a": 9.609, "b": 7.253, "c": 4.519, "beta": 109.64}, "sites": [["Ca", "4i", 0.3435, 0, 0.6399], ["Ru", "2a", 0, 0, 0], ["F", "4i", 0.1213, 0, 0.7551], ["F", "4i", 0.4095, 0, 0.1909], ["F", "8j", 0.1356, 0.182, 0.2662]], "relaxed_in": "r²SCAN", "starting_structure": "a guess, made by putting other elements into another crystal's structure, and relaxing or resizing it with learned potentials"}, "values": {"magnetic_order": "antiferromagnetic", "kind_of_order_is_decided_in_this_method": true, "net_moment_μB_per_formula_unit": 0.0, "site_moments_μB": {"Ru": [1.13, -1.13], "F1": [0.13, -0.13]}, "list_of_orders": [{"order": "the ground state's order (spins opposed in all of the Ru–Ru pairs at 4.52 Å and all at 6.02 Å)", "energy_meV_per_magnetic_atom": -1.7}, {"order": "spins opposed in all of the Ru–Ru pairs at 4.52 Å and half at 6.02 Å", "energy_meV_per_magnetic_atom": -1.6}, {"order": "spins opposed in all of the Ru–Ru pairs at 4.52 Å and none at 6.02 Å", "energy_meV_per_magnetic_atom": -1.4}, {"order": "spins opposed in none of the Ru–Ru pairs at 4.52 Å and all at 6.02 Å", "energy_meV_per_magnetic_atom": -0.8}, {"order": "parallel spins", "energy_meV_per_magnetic_atom": 0}]}, "ground_state": {"method": "r²SCAN", "program": "dft", "energy_above_hull_meV_per_atom": 0}, "notes_on_the_results": {"notes": ["By their coarse meshes of k-points, the list's energies can be several meV off.", "Spins are opposed in all of the Ru–Ru pairs at 4.52 Å and in all at 6.02 Å.", "This is the lowest state found from seven collinear starts. The list's distances and energies, per Ru, are from rougher runs with fewer k-points, on the structure relaxed from parallel spins. With the full k-points, and relaxed only where that promised a gain, this state lies 1.7 meV per Ru below parallel spins. Relaxing this order promised next to no gain, so its structure is the one to which the parallel start relaxed. The list leaves out further states, from −0.4 up.", "Without a U, the gap in r²SCAN of a compound with moments on an open d shell can be several times too narrow.", "The ground state leaves out spin–orbit coupling, which is strong on Ru, and can change or remove the moments, and with them the order and any gap."]}}